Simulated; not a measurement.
{"material": "Pm-3m TmMg(111) on Cmce Ba₅Sb₄(201)", "family": "metals on semiconductors and insulators", "design": {"substrate": "Ba5Sb4", "film": "TmMg", "fit": 1}, "method": "One abrupt interface between two stoichiometric slabs in vacuum, at 0 K, with the film strained to the substrate. Indices are on the axes of each space group's standard setting. Each crystal was relaxed beforehand in r²SCAN+rVV10 in VASP. The learned potential PET-MAD ranked its faces and endings, and with D3 chose the arrangement, and but for magnetic metals and some other magnets set the film's thinning and inner displacements and each slab's far face, which DFT holds as they are. r²SCAN+rVV10 in our DFT code (PAW, 480 eV, dipole correction) relaxed up to 6 Å on each side of the interface, and the same atoms of each slab alone, for up to three pairs of endings. The values are those of the pair with the highest work of separation less the cost of its two cuts, which is the potential's less what the bare slabs gain in DFT. Band edges are those of the unstrained bulk crystals in HSE06, plus any spin–orbit shift from r²SCAN in VASP, lined up by the atoms' potentials in each slab's middle, and followed to the interface along any field there.", "check_against_measurements": {"summary": "The barriers were compared with published measurements on 249 pairs, whatever face was measured and with a pair's two barriers related by its measured gap, and were 0.45 eV off for electrons and 0.53 for holes (root mean square), with the largest misses on wide gaps. Their differences between two substrates under one metal beat predicting none, though for electrons only narrowly without the gaps of over 5 eV, but those between two metals on one substrate didn't: they were 0.44 eV off against 0.38, though 70% of those measured at 0.2 eV or more had the right sign. The works were compared with those of 62 pairs, mostly from liquid drops on ceramics or glass and then raised by 28% (the median by which the solid metals' calculated surface energies exceed their liquids' measured surface tensions), and were 0.76 J/m² too high on average, most of all on nitrides, SiC and diamond, and their differences were worse than predicting none (1.04 against 0.54 J/m²). The dipole is unchecked. Where two metals' barriers were calculated to differ by 0.65 eV or more, the measured difference was typically a third of that, so a ranking of metals is the calculation's, and may not hold in real contacts. The 25 electron barriers that were calculated at 0.6 eV or less, with 1.5 eV or more for holes, were 0.5 eV too low on average. About a fifth of the library was added after this comparison: most of its magnets, ordered alloys and semimetals, every crystal of over 24 atoms, and those with Pr, Nd or a noble gas. Eleven electron barriers with those metals, seven of them Cr's, were then 0.77 eV off, or 0.43 without Cr on BN, which was 2.2 eV too low. Three more were stopped unfinished.", "properties": {"electron barrier": {"bar": "missed, with an error in a change of substrate of 0.63 eV, against a bar of 0.40 and 1.31 for predicting no change", "least_change_taken_as_resolved": "0.65 eV"}, "hole barrier": {"bar": "missed, with an error in a change of substrate of 0.80 eV, against a bar of 0.40 and 1.71 for predicting no change", "least_change_taken_as_resolved": "0.8 eV"}}, "failed": {"a barrier's change between two metals on one substrate": "an error of 0.44 eV, against a bar of 0.40 and 0.38 for predicting no change", "work of separation": "an error in a change of 1.04 J/m², against a bar of 0.45 and 0.54 for predicting no change"}}, "known_limit": "Against measurements of liquid metals on crystals with a gap, this method's works of separation did worse than predicting no change. They are those of ideal, clean faces, and can be many times the measured ones, above all on diamond, SiC and nitrides. Where our DFT code holds a lanthanide's 4f shell in the core, it uses pslibrary's PAW files with an added f projector. That projector was set by agreement with VASP, so a repeat in VASP isn't wholly independent. Our DFT code often warns that a k-mesh, which is shifted off Γ, lacks the crystal's symmetry. For 107 bulk crystals with that warning, the HSE06 gaps were within 0.1 eV of VASP's. Its effect on the slabs is untested.", "warnings": ["The 4f electrons of Tm are held in the core, as for a trivalent atom, by pslibrary's PAW files with an added f projector that was set by agreement with VASP.", "Nothing tests how far the two crystals would react in time, or whether this interface could be grown. Other faces, endings or oxygen contents can give very different values."], "caution": "Some of these results are doubtful; see the notes after them.", "substrate": {"formula": "Ba5Sb4", "space_group": "Cmce", "lattice_lengths_A": [17.812, 9.064, 9.107], "face": "(201)", "cells_in_the_ending": 1, "outer_planes_before_relaxing": "BaSb₂, Ba₂ at 0.7 Å, Ba at 1.1 Å, BaSb₂ at 1.5 Å", "on_the_relaxed_bare_face": "each element's outermost atom lies at a depth of 0.0 Å for Ba and 0.2 Å for Sb", "hse06_gap_eV": 0.71, "r2scan_rvv10_gap_without_spin_orbit_coupling_eV": 0.46, "spin_orbit_coupling_included": true, "bare_ionisation_energy_eV": 3.18, "bare_electron_affinity_eV": 2.47}, "film": {"formula": "TmMg", "space_group": "Pm-3m", "lattice_lengths_A": [3.736, 3.736, 3.736], "face": "(111)", "cells_in_the_ending": 1, "outer_planes_before_relaxing": "Tm, Mg at 1.1 Å, Tm at 2.2 Å", "on_the_relaxed_bare_face": "each element's outermost atom lies at a depth of 0.0 Å for Tm and 1.0 Å for Mg", "note": "The lattice lengths are the unstrained crystal's, and the bare levels the strained film's.", "bare_work_function_eV": 2.82}, "fit": "5 cells of TmMg(111) on 1 of Ba₅Sb₄(201), with [1-21] along [010], in 115.5 Å² and 123 atoms; the film is strained by −0.9% and −3.6% in the plane and +0.8% along its normal", "values": {"electron_barrier_eV": 0.27, "hole_barrier_eV": 0.44, "work_of_separation_J_per_m2": 1.6, "shortest_distance_across_A": 3.01, "interface_dipole_eV": 0.08}, "standard_errors": {}, "definitions": {"electron_barrier_eV": "The substrate's conduction edge less the Fermi level.", "hole_barrier_eV": "The Fermi level less the substrate's valence edge.", "work_of_separation_J_per_m2": "The energy to part the interface into two relaxed slabs, with the film still strained.", "shortest_distance_across_A": "The shortest distance between an atom of the substrate and one of the film.", "interface_dipole_eV": "How far joining raises the film's levels against the substrate's, from where a common vacuum level puts them."}, "search": ["the learned potential PET-MAD, with D3's dispersion, relaxed 32 placings of 2 pairs of endings, and has a work of separation of 1.57 J/m² for this one", "Ba₅Sb₄ ends, before relaxing and in one cell of its face, in BaSb₂, Ba₂ at 0.7 Å, Ba at 1.1 Å, BaSb₂ at 1.5 Å", "TmMg ends, before relaxing and in one cell of its face, in Tm, Mg at 1.1 Å, Tm at 2.2 Å", "the potential has no spin, and was given Y in place of Tm"], "other_endings": ["in the same DFT with TmMg ending in Mg, Tm at 1.1 Å, Mg at 2.2 Å, which ranks 0.32 J/m² behind: electron barrier 0.23 eV, hole barrier 0.49 eV, dipole +0.91 eV and work of separation 1.27 J/m², with a bare work function of 3.61 eV for TmMg and Mg–Sb nearest across (its joined cell's furthest atom, of Mg, moved 2.48 Å; less sure, for a rearranged joined cell, a rearranged bare slab and the start of a reaction or of mixing)"], "bonding": "shortest distance across 3.01 Å (Tm–Sb, the film's atom first); contacts within 1.17 times their covalent radii and 0.7 Å of both atoms' shortest: Tm–Sb 8.7 per nm² at 3.01–3.41 Å, Mg–Sb 0.9 per nm² at 3.19 Å, Tm–Ba 2.6 per nm² at 3.54–4.06 Å", "structure": {"cell_A": [[9.064, 0.0, 0.0], [-4.532, 12.738, 0.0], [0.0, 0.0, 48.0]], "symbols": "Ba Sb Sb Ba Ba Ba Sb Sb Ba Ba Sb Sb Ba Ba Ba Sb Sb Ba Ba Sb Sb Ba Ba Ba Sb Sb Ba Ba Sb Sb Ba Ba Ba Sb Sb Ba Ba Sb Sb Ba Ba Ba Sb Sb Ba Ba Sb Sb Ba Ba Ba Sb Sb Ba Ba Sb Sb Ba Ba Ba Sb Sb Ba Mg Tm Mg Tm Mg Tm Mg Tm Mg Tm Mg Tm Mg Tm Mg Tm Mg Tm Mg Tm Mg Tm Mg Tm Mg Tm Mg Tm Mg Tm Mg Tm Mg Tm Mg Tm Mg Tm Mg Tm Mg Tm Mg Tm Mg Tm Mg Tm Mg Tm Mg Tm Mg Tm Mg Tm Mg Tm Mg Tm", "substrate_atoms": 63, "positions_from_the_learned_potential_A": [[2.63, 9.72, 6.8], [3.38, 5.77, 7.0], [0.31, 12.53, 6.91], [2.08, 1.71, 7.36], [0.07, 5.9, 7.65], [-1.65, 9.95, 7.87], [4.68, 11.75, 8.33], [5.76, 6.66, 8.32], [5.98, 3.02, 8.23], [1.61, 12.13, 10.03], [1.02, 8.47, 9.89], [-0.02, 3.38, 9.88], [2.97, 5.24, 10.47], [4.58, 9.15, 10.69], [1.56, 0.43, 11.08], [4.52, 2.22, 11.28], [-0.97, 9.92, 11.47], [-1.54, 6.3, 11.51], [7.52, 2.62, 13.08], [3.51, 11.72, 13.16], [4.53, 6.73, 13.23], [1.54, 8.46, 13.62], [-0.0, 12.45, 13.88], [2.99, 3.71, 14.15], [0.0, 5.45, 14.54], [1.02, 0.45, 14.6], [-2.99, 9.55, 14.69], [6.07, 5.87, 16.26], [5.56, 2.24, 16.35], [-0.0, 9.98, 16.41], [2.99, 11.71, 16.8], [-0.0, 2.97, 17.07], [1.54, 6.97, 17.33], [4.53, 8.7, 17.72], [3.51, 3.71, 17.79], [2.99, 0.07, 17.87], [-1.54, 9.13, 19.45], [-1.02, 5.49, 19.53], [-0.0, 0.5, 19.6], [6.07, 2.23, 19.99], [4.53, 6.23, 20.25], [2.99, 10.22, 20.52], [0.0, 11.96, 20.91], [1.02, 6.96, 20.97], [1.54, 3.33, 21.06], [-3.32, 12.21, 22.69], [5.66, 8.58, 22.46], [4.37, 3.96, 23.16], [-1.56, 5.62, 22.93], [-0.19, 9.54, 23.29], [5.62, 0.7, 23.81], [-0.43, 2.44, 23.98], [2.94, 10.5, 24.59], [2.89, 6.98, 24.08], [2.32, 2.96, 25.72], [-1.6, 12.15, 25.82], [-0.18, 6.94, 25.95], [-3.15, 9.07, 25.92], [8.58, 0.12, 26.61], [6.58, 4.36, 26.16], [4.84, 6.76, 28.31], [5.48, 2.04, 28.37], [0.84, 9.96, 27.18], [0.39, 4.63, 41.2], [1.94, 7.18, 40.13], [3.47, 4.63, 39.27], [0.47, 4.63, 38.08], [2.0, 7.18, 36.91], [3.54, 4.64, 35.83], [0.51, 4.64, 34.75], [2.04, 7.17, 33.6], [3.54, 4.57, 32.45], [0.44, 4.73, 31.45], [2.13, 7.15, 30.23], [3.31, 4.28, 29.22], [0.39, 9.72, 41.2], [1.94, 12.27, 40.13], [3.47, 9.73, 39.27], [0.47, 9.73, 38.08], [2.0, 12.28, 36.91], [3.54, 9.73, 35.83], [0.51, 9.73, 34.75], [2.03, 12.26, 33.56], [3.62, 9.67, 32.61], [0.76, 9.77, 31.26], [2.02, 12.37, 29.98], [3.88, 9.66, 29.35], [4.93, 7.18, 41.2], [-2.59, 9.72, 40.13], [-1.06, 7.18, 39.27], [5.0, 7.18, 38.08], [-2.54, 9.73, 36.91], [-1.0, 7.19, 35.83], [5.05, 7.19, 34.75], [-2.47, 9.76, 33.63], [-0.95, 7.33, 32.39], [5.1, 7.16, 31.46], [-2.16, 9.77, 30.32], [-0.87, 6.95, 28.91], [4.93, 2.08, 41.2], [6.47, 4.63, 40.13], [8.0, 2.08, 39.27], [5.0, 2.09, 38.08], [6.53, 4.64, 36.91], [8.07, 2.09, 35.83], [5.05, 2.09, 34.75], [6.59, 4.67, 33.59], [8.22, 2.08, 32.57], [5.2, 2.05, 31.53], [6.45, 4.61, 30.24], [-0.59, 2.37, 29.35], [-4.14, 12.27, 41.2], [1.94, 2.08, 40.13], [-1.06, 12.27, 39.27], [-4.07, 12.28, 38.08], [2.0, 2.09, 36.91], [-1.0, 12.28, 35.83], [-4.02, 12.28, 34.75], [2.07, 2.06, 33.78], [-1.01, 12.26, 32.31], [-4.1, 12.22, 31.32], [2.07, 2.04, 30.82], [-1.38, 12.63, 28.82]], "relaxed_positions_A": [[2.63, 9.72, 6.8], [3.38, 5.77, 7.0], [0.31, 12.53, 6.91], [2.08, 1.71, 7.36], [0.07, 5.9, 7.65], [-1.65, 9.95, 7.87], [4.68, 11.75, 8.33], [5.76, 6.66, 8.32], [5.98, 3.02, 8.23], [1.61, 12.13, 10.03], [1.02, 8.47, 9.89], [-0.02, 3.38, 9.88], [2.97, 5.24, 10.47], [4.58, 9.15, 10.69], [1.56, 0.43, 11.08], [4.52, 2.22, 11.28], [-0.97, 9.92, 11.47], [-1.54, 6.3, 11.51], [7.52, 2.62, 13.08], [3.51, 11.72, 13.16], [4.53, 6.73, 13.23], [1.54, 8.46, 13.62], [0.0, 12.45, 13.88], [2.99, 3.71, 14.15], [0.0, 5.45, 14.54], [1.02, 0.45, 14.6], [-2.99, 9.55, 14.69], [6.07, 5.87, 16.26], [5.56, 2.24, 16.35], [0.0, 9.98, 16.41], [2.99, 11.71, 16.8], [0.0, 2.97, 17.07], [1.54, 6.97, 17.33], [4.53, 8.7, 17.72], [3.51, 3.71, 17.79], [2.99, 0.07, 17.87], [-1.54, 9.13, 19.45], [-1.02, 5.49, 19.53], [0.0, 0.5, 19.6], [6.07, 2.23, 19.99], [4.53, 6.23, 20.25], [2.99, 10.22, 20.52], [0.0, 11.96, 20.91], [1.02, 6.96, 20.97], [1.54, 3.33, 21.06], [-3.32, 12.23, 22.72], [5.66, 8.57, 22.45], [4.4, 3.95, 23.16], [-1.56, 5.62, 22.96], [-0.2, 9.58, 23.33], [5.67, 0.71, 23.82], [-0.36, 2.44, 24.05], [2.97, 10.49, 24.57], [2.88, 6.95, 24.12], [2.4, 2.95, 25.85], [-1.53, 12.16, 25.83], [-0.23, 6.99, 25.94], [-3.16, 9.1, 25.96], [8.7, 0.05, 26.68], [6.62, 4.35, 26.2], [4.88, 6.78, 28.32], [5.4, 2.11, 28.4], [0.86, 9.95, 27.16], [0.37, 4.6, 41.04], [1.91, 7.15, 39.97], [3.45, 4.6, 39.11], [0.44, 4.61, 37.92], [1.97, 7.16, 36.74], [3.51, 4.61, 35.67], [0.49, 4.61, 34.58], [2.03, 7.16, 33.53], [3.51, 4.58, 32.44], [0.42, 4.69, 31.39], [2.07, 7.14, 30.3], [3.34, 4.38, 29.3], [0.37, 9.7, 41.04], [1.91, 12.25, 39.97], [3.45, 9.7, 39.11], [0.44, 9.7, 37.92], [1.97, 12.25, 36.74], [3.51, 9.71, 35.67], [0.49, 9.71, 34.58], [2.03, 12.24, 33.48], [3.55, 9.66, 32.52], [0.71, 9.77, 31.21], [2.03, 12.36, 30.04], [3.8, 9.61, 29.4], [4.9, 7.15, 41.04], [-2.62, 9.7, 39.97], [-1.09, 7.15, 39.11], [4.97, 7.15, 37.92], [-2.56, 9.71, 36.74], [-1.02, 7.16, 35.67], [5.02, 7.16, 34.58], [-2.53, 9.73, 33.53], [-0.96, 7.28, 32.35], [5.08, 7.15, 31.44], [-2.23, 9.73, 30.23], [-0.83, 6.9, 28.89], [4.9, 2.06, 41.04], [6.45, 4.6, 39.97], [7.98, 2.06, 39.11], [4.97, 2.06, 37.92], [6.5, 4.61, 36.74], [8.04, 2.06, 35.67], [5.02, 2.06, 34.58], [6.56, 4.63, 33.49], [8.15, 2.06, 32.46], [5.13, 2.06, 31.49], [6.47, 4.61, 30.24], [-0.69, 2.38, 29.32], [-4.16, 12.25, 41.04], [1.91, 2.06, 39.97], [-1.09, 12.25, 39.11], [-4.09, 12.25, 37.92], [1.97, 2.06, 36.74], [-1.02, 12.25, 35.67], [-4.04, 12.25, 34.58], [2.04, 2.04, 33.63], [-1.04, 12.23, 32.27], [-4.11, 12.17, 31.27], [2.01, 2.01, 30.63], [-1.27, 12.57, 28.84]], "largest_force_eV_per_A": 0.029}, "notes_on_the_results": {"warnings": ["The joined cell has rearranged, moving an atom of Sb in Ba₅Sb₄ by 1.7 Å, and another search could end elsewhere.", "The crystals have begun to react or mix, and the values include that. These atoms have lost at least half of their shortest bonds to their own crystal, and are bonded to the other: 2 Sb of Ba₅Sb₄ (from Sb to Tm) and 1 Sb of Ba₅Sb₄ (from Ba to Tm)."]}, "run_times": ["structure search with the learned potential PET-MAD and D3 (123 atoms): 180 s on 16 vCPUs (Intel Xeon).", "r²SCAN+rVV10 potentials and edges of a bulk crystal in our DFT code (18 atoms): 13 s on 16 vCPUs (AMD EPYC).", "HSE06 band edges of a bulk crystal in our DFT code (18 atoms): 25 s on 16 vCPUs (AMD EPYC).", "r²SCAN+rVV10 relaxation of a slab in our DFT code, 5 runs (60 to 123 atoms): 113 to 491 s each on 16 vCPUs (AMD EPYC).", "r²SCAN+rVV10 single point of a slab in our DFT code, 5 runs (60 to 123 atoms): 85 to 667 s each on 16 vCPUs (AMD EPYC, Intel Xeon)."]}